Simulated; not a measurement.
{"material": "P-6m2 MoC(10-10) on Pa-3 RuSe₂(100)", "family": "metals on semiconductors and insulators", "design": {"substrate": "RuSe2", "film": "MoC", "fit": 1}, "method": "One abrupt interface between two stoichiometric slabs in vacuum, at 0 K, with the film strained to the substrate. Indices are on the axes of each space group's standard setting. Each crystal was relaxed beforehand in r²SCAN+rVV10 in VASP. The learned potential PET-MAD ranked its faces and endings, and with D3 chose the arrangement, and but for magnetic metals and some other magnets set the film's thinning and inner displacements and each slab's far face, which DFT holds as they are. r²SCAN+rVV10 in our DFT code (PAW, 480 eV, dipole correction) relaxed up to 6 Å on each side of the interface, and the same atoms of each slab alone, for up to three pairs of endings. The values are those of the pair with the highest work of separation less the cost of its two cuts, which is the potential's less what the bare slabs gain in DFT. Band edges are those of the unstrained bulk crystals in HSE06, plus any spin–orbit shift from r²SCAN in VASP, lined up by the atoms' potentials in each slab's middle, and followed to the interface along any field there.", "check_against_measurements": {"summary": "The barriers were compared with published measurements on 249 pairs, whatever face was measured and with a pair's two barriers related by its measured gap, and were 0.45 eV off for electrons and 0.53 for holes (root mean square), with the largest misses on wide gaps. Their differences between two substrates under one metal beat predicting none, though for electrons only narrowly without the gaps of over 5 eV, but those between two metals on one substrate didn't: they were 0.44 eV off against 0.38, though 70% of those measured at 0.2 eV or more had the right sign. The works were compared with those of 62 pairs, mostly from liquid drops on ceramics or glass and then raised by 28% (the median by which the solid metals' calculated surface energies exceed their liquids' measured surface tensions), and were 0.76 J/m² too high on average, most of all on nitrides, SiC and diamond, and their differences were worse than predicting none (1.04 against 0.54 J/m²). The dipole is unchecked. Where two metals' barriers were calculated to differ by 0.65 eV or more, the measured difference was typically a third of that, so a ranking of metals is the calculation's, and may not hold in real contacts. The 25 electron barriers that were calculated at 0.6 eV or less, with 1.5 eV or more for holes, were 0.5 eV too low on average. About a fifth of the library was added after this comparison: most of its magnets, ordered alloys and semimetals, every crystal of over 24 atoms, and those with Pr, Nd or a noble gas. Eleven electron barriers with those metals, seven of them Cr's, were then 0.77 eV off, or 0.43 without Cr on BN, which was 2.2 eV too low. Three more were stopped unfinished.", "properties": {"electron barrier": {"bar": "missed, with an error in a change of substrate of 0.63 eV, against a bar of 0.40 and 1.31 for predicting no change", "least_change_taken_as_resolved": "0.65 eV"}, "hole barrier": {"bar": "missed, with an error in a change of substrate of 0.80 eV, against a bar of 0.40 and 1.71 for predicting no change", "least_change_taken_as_resolved": "0.8 eV"}}, "failed": {"a barrier's change between two metals on one substrate": "an error of 0.44 eV, against a bar of 0.40 and 0.38 for predicting no change", "work of separation": "an error in a change of 1.04 J/m², against a bar of 0.45 and 0.54 for predicting no change"}}, "known_limit": "Against measurements of liquid metals on crystals with a gap, this method's works of separation did worse than predicting no change. They are those of ideal, clean faces, and can be many times the measured ones, above all on diamond, SiC and nitrides.", "warnings": ["Nothing tests how far the two crystals would react in time, or whether this interface could be grown. Other faces, endings or oxygen contents can give very different values."], "caution": "Some of these results are doubtful; see the notes after them.", "substrate": {"formula": "RuSe2", "space_group": "Pa-3", "lattice_lengths_A": [5.957, 5.957, 5.957], "face": "(100)", "cells_in_the_ending": 1, "outer_planes_before_relaxing": "Se₂, Ru₂ at 0.7 Å, Se₂ at 1.4 Å, Se₂ at 3.0 Å", "on_the_relaxed_bare_face": "each element's outermost atom lies at a depth of 0.0 Å for Se and 0.8 Å for Ru", "hse06_gap_eV": 1.23, "r2scan_rvv10_gap_without_spin_orbit_coupling_eV": 0.47, "spin_orbit_coupling_included": true, "bare_ionisation_energy_eV": 5.94, "bare_electron_affinity_eV": 4.72}, "film": {"formula": "MoC", "space_group": "P-6m2", "lattice_lengths_A": [2.909, 2.909, 2.82], "face": "(10-10)", "cells_in_the_ending": 1, "outer_planes_before_relaxing": "C, Mo at 0.8 Å, C at 2.5 Å", "on_the_relaxed_bare_face": "each element's outermost atom lies at a depth of 0.0 Å for C and 0.6 Å for Mo", "note": "The lattice lengths are the unstrained crystal's, and the bare levels the strained film's.", "bare_work_function_eV": 5.57}, "fit": "9 cells of MoC(10-10) on 2 of RuSe₂(100), with [1-210] along [011], in 71.0 Å² and 186 atoms; the film is strained by −0.4% and −3.5% in the plane and +1.1% along its normal", "values": {"electron_barrier_eV": -0.1, "hole_barrier_eV": 1.33, "work_of_separation_J_per_m2": 1.69, "shortest_distance_across_A": 1.87, "interface_dipole_eV": 0.96}, "standard_errors": {"electron_barrier_eV": 0.2, "hole_barrier_eV": 0.2, "interface_dipole_eV": 0.2}, "definitions": {"electron_barrier_eV": "The substrate's conduction edge less the Fermi level.", "hole_barrier_eV": "The Fermi level less the substrate's valence edge.", "work_of_separation_J_per_m2": "The energy to part the interface into two relaxed slabs, with the film still strained.", "shortest_distance_across_A": "The shortest distance between an atom of the substrate and one of the film.", "interface_dipole_eV": "How far joining raises the film's levels against the substrate's, from where a common vacuum level puts them.", "standard_errors": "Rough allowances for tied endings, a field in a slab, charge in r²SCAN's bands or a semimetal's gap on the k-mesh. They aren't statistical, and leave out the method's own error."}, "search": ["the learned potential PET-MAD, with D3's dispersion, relaxed 32 placings, and has a work of separation of 1.86 J/m² for this one", "RuSe₂ ends, before relaxing and in one cell of its face, in Se₂, Ru₂ at 0.7 Å, Se₂ at 1.4 Å, Se₂ at 3.0 Å", "MoC ends, before relaxing and in one cell of its face, in C, Mo at 0.8 Å, C at 2.5 Å"], "other_endings": [], "bonding": "shortest distance across 1.87 Å (C–Se, the film's atom first); contacts within 1.17 times their covalent radii and 0.7 Å of both atoms' shortest: C–Se 2.8 per nm² at 1.87–1.88 Å, C–Ru 7.0 per nm² at 2.12–2.30 Å, Mo–Se 2.8 per nm² at 2.57–2.61 Å, Mo–Ru 4.2 per nm² at 2.78–3.19 Å", "structure": {"cell_A": [[5.957, 5.957, 0.0], [-5.957, 5.957, 0.0], [0.0, 0.0, 48.0]], "symbols": "Se Se Ru Ru Se Se Se Se Ru Ru Se Se Se Se Ru Ru Se Se Se Se Ru Ru Se Se Se Se Ru Ru Se Se Se Se Ru Ru Se Se Se Se Ru Ru Se Se Se Se Ru Ru Se Se Se Se Ru Ru Se Se Se Se Ru Ru Se Se Se Se Ru Ru Se Se Se Se Ru Ru Se Se Se Se Ru Ru Se Se Se Se Ru Ru Se Se Se Se Ru Ru Se Se Se Se Ru Ru Se Se Mo C Mo C Mo C Mo C Mo C Mo C Mo C Mo C Mo C Mo C Mo C Mo C Mo C Mo C Mo C Mo C Mo C Mo C Mo C Mo C Mo C Mo C Mo C Mo C Mo C Mo C Mo C Mo C Mo C Mo C Mo C Mo C Mo C Mo C Mo C Mo C Mo C Mo C Mo C Mo C Mo C Mo C Mo C Mo C Mo C", "substrate_atoms": 96, "positions_from_the_learned_potential_A": [[-2.25, 9.64, 6.62], [-0.73, 6.66, 6.62], [-0.07, 2.89, 7.44], [-2.91, 5.87, 7.44], [-3.7, 8.17, 7.95], [0.72, 5.19, 7.95], [3.7, 5.23, 9.59], [-0.72, 8.21, 9.59], [0.0, 0.01, 10.28], [2.98, 2.98, 10.28], [-3.7, 6.69, 11.0], [0.73, 3.71, 11.0], [3.69, 3.69, 12.55], [-0.71, 6.67, 12.55], [-0.0, 2.98, 13.27], [-2.98, 5.96, 13.27], [2.26, 2.26, 13.98], [0.71, 5.24, 13.98], [3.69, 5.24, 15.53], [-0.71, 8.22, 15.53], [0.0, 0.0, 16.25], [2.98, 2.98, 16.25], [-3.69, 6.67, 16.96], [0.71, 3.69, 16.96], [3.69, 3.69, 18.51], [-0.71, 6.67, 18.51], [-0.0, 2.98, 19.22], [-2.98, 5.96, 19.22], [2.26, 2.26, 19.94], [0.71, 5.24, 19.94], [3.69, 5.24, 21.49], [-0.71, 8.22, 21.49], [0.0, 0.0, 22.2], [2.98, 2.98, 22.2], [-3.69, 6.67, 22.92], [0.71, 3.69, 22.92], [3.7, 3.72, 24.47], [-0.7, 6.66, 24.49], [-0.01, 2.98, 25.19], [-2.97, 5.98, 25.21], [2.25, 2.32, 25.9], [0.73, 5.23, 25.83], [3.65, 5.35, 27.56], [-0.83, 8.22, 27.51], [5.62, 6.2, 28.86], [2.94, 3.1, 28.17], [-3.9, 6.91, 28.75], [0.69, 3.84, 28.76], [-2.25, 3.69, 6.62], [5.23, 6.66, 6.62], [-0.07, 8.84, 7.44], [3.05, 5.87, 7.44], [2.26, 8.17, 7.95], [0.72, 11.15, 7.95], [-2.26, 5.23, 9.59], [-0.72, 2.26, 9.59], [0.0, 5.96, 10.28], [-2.97, 2.98, 10.28], [2.25, 6.69, 11.0], [0.73, 9.67, 11.0], [-2.26, 3.69, 12.55], [5.24, 6.67, 12.55], [-0.0, 8.94, 13.27], [2.98, 5.96, 13.27], [2.26, 8.22, 13.98], [0.71, 11.2, 13.98], [-2.26, 5.24, 15.53], [-0.71, 2.26, 15.53], [-0.0, 5.96, 16.25], [2.98, 8.94, 16.25], [2.26, 6.67, 16.96], [0.71, 9.65, 16.96], [-2.26, 3.69, 18.51], [5.24, 6.67, 18.51], [-0.0, 8.94, 19.22], [2.98, 5.96, 19.22], [2.26, 8.22, 19.94], [0.71, 11.2, 19.94], [-2.26, 5.24, 21.49], [-0.71, 2.26, 21.49], [-0.0, 5.96, 22.2], [2.98, 8.94, 22.2], [2.26, 6.67, 22.92], [0.71, 9.65, 22.92], [-2.26, 3.73, 24.46], [-0.7, 0.71, 24.49], [-0.01, 8.93, 25.17], [2.99, 5.98, 25.19], [2.24, 8.27, 25.87], [0.71, 11.2, 25.84], [-2.32, 5.28, 27.52], [-0.87, 2.32, 27.53], [-0.32, 6.08, 28.87], [2.83, 9.04, 28.16], [2.06, 6.85, 28.73], [0.6, 9.75, 28.7], [4.46, 5.15, 41.38], [-1.5, 9.12, 40.63], [3.46, 4.16, 38.92], [-2.49, 8.13, 38.06], [4.46, 5.15, 36.37], [-1.5, 9.12, 35.51], [3.47, 4.16, 33.83], [-2.5, 8.13, 32.98], [2.49, 3.17, 31.3], [-1.6, 9.13, 30.47], [0.48, 1.18, 41.38], [0.48, 11.11, 40.63], [5.45, 6.15, 38.92], [-0.51, 10.12, 38.06], [0.49, 1.18, 36.37], [0.49, 11.11, 35.51], [5.46, 6.14, 33.83], [-0.5, 10.11, 32.96], [4.46, 5.15, 31.3], [0.48, 11.18, 30.59], [2.47, 3.17, 41.38], [-3.49, 7.14, 40.63], [1.48, 2.17, 38.92], [-4.48, 6.14, 38.06], [2.47, 3.17, 36.37], [-3.48, 7.14, 35.51], [1.48, 2.17, 33.85], [-4.47, 6.13, 33.0], [0.47, 1.19, 31.34], [-3.49, 7.07, 30.58], [0.48, 9.12, 41.38], [0.48, 7.14, 40.63], [-0.51, 8.13, 38.92], [-0.51, 6.14, 38.06], [0.49, 9.12, 36.37], [0.49, 7.14, 35.51], [-0.5, 8.13, 33.82], [-0.52, 6.16, 33.01], [-1.49, 7.15, 31.29], [0.44, 7.1, 30.53], [-3.49, 5.15, 41.38], [2.47, 9.12, 40.63], [1.48, 10.12, 38.92], [1.48, 8.13, 38.06], [-3.48, 5.15, 36.37], [2.48, 9.12, 35.51], [1.48, 10.11, 33.81], [1.48, 8.14, 32.94], [0.47, 9.13, 31.2], [2.53, 9.14, 30.41], [-1.5, 7.14, 41.38], [-1.5, 5.15, 40.63], [-2.49, 6.15, 38.92], [-2.49, 4.16, 38.06], [-1.5, 7.14, 36.37], [-1.5, 5.15, 35.51], [-2.49, 6.14, 33.83], [-2.48, 4.15, 32.96], [-3.46, 5.11, 31.31], [-1.44, 5.2, 30.48], [2.47, 7.14, 41.38], [2.47, 5.15, 40.63], [1.48, 6.15, 38.92], [1.48, 4.16, 38.06], [2.47, 7.14, 36.37], [2.48, 5.15, 35.51], [1.49, 6.15, 33.82], [1.48, 4.14, 33.03], [0.48, 5.17, 31.38], [2.46, 5.14, 30.81], [-1.5, 3.17, 41.38], [4.46, 7.14, 40.63], [3.46, 8.13, 38.92], [3.47, 6.14, 38.06], [-1.5, 3.17, 36.37], [4.46, 7.14, 35.51], [3.47, 8.13, 33.82], [3.48, 6.15, 32.99], [2.48, 7.13, 31.26], [4.55, 7.08, 30.45], [0.48, 5.15, 41.38], [0.48, 3.17, 40.63], [-0.51, 4.16, 38.92], [-0.51, 2.17, 38.06], [0.49, 5.15, 36.37], [0.49, 3.17, 35.51], [-0.51, 4.16, 33.84], [-0.51, 2.19, 32.98], [-1.52, 3.17, 31.22], [0.47, 3.2, 30.52]], "relaxed_positions_A": [[-2.25, 9.64, 6.62], [-0.73, 6.66, 6.62], [-0.07, 2.89, 7.44], [-2.91, 5.87, 7.44], [-3.7, 8.17, 7.95], [0.72, 5.19, 7.95], [3.7, 5.23, 9.59], [-0.72, 8.21, 9.59], [0.0, 0.01, 10.28], [2.98, 2.98, 10.28], [-3.7, 6.69, 11.0], [0.73, 3.71, 11.0], [3.69, 3.69, 12.55], [-0.71, 6.67, 12.55], [0.0, 2.98, 13.27], [-2.98, 5.96, 13.27], [2.26, 2.26, 13.98], [0.71, 5.24, 13.98], [3.69, 5.24, 15.53], [-0.71, 8.22, 15.53], [0.0, 0.0, 16.25], [2.98, 2.98, 16.25], [-3.69, 6.67, 16.96], [0.71, 3.69, 16.96], [3.69, 3.69, 18.51], [-0.71, 6.67, 18.51], [0.0, 2.98, 19.22], [-2.98, 5.96, 19.22], [2.26, 2.26, 19.94], [0.71, 5.24, 19.94], [3.69, 5.24, 21.49], [-0.71, 8.22, 21.49], [0.0, 0.0, 22.2], [2.98, 2.98, 22.2], [-3.69, 6.67, 22.92], [0.71, 3.69, 22.92], [3.7, 3.72, 24.45], [-0.7, 6.66, 24.48], [-0.01, 2.98, 25.17], [-2.97, 5.98, 25.19], [2.24, 2.31, 25.87], [0.75, 5.21, 25.83], [3.67, 5.34, 27.53], [-0.87, 8.19, 27.48], [5.64, 6.16, 28.86], [2.92, 3.11, 28.13], [-3.9, 6.92, 28.73], [0.68, 3.84, 28.76], [-2.25, 3.69, 6.62], [5.23, 6.66, 6.62], [-0.07, 8.84, 7.44], [3.05, 5.87, 7.44], [2.26, 8.17, 7.95], [0.72, 11.15, 7.95], [-2.26, 5.23, 9.59], [-0.72, 2.26, 9.59], [0.0, 5.96, 10.28], [-2.97, 2.98, 10.28], [2.25, 6.69, 11.0], [0.73, 9.67, 11.0], [-2.26, 3.69, 12.55], [5.24, 6.67, 12.55], [0.0, 8.94, 13.27], [2.98, 5.96, 13.27], [2.26, 8.22, 13.98], [0.71, 11.2, 13.98], [-2.26, 5.24, 15.53], [-0.71, 2.26, 15.53], [0.0, 5.96, 16.25], [2.98, 8.94, 16.25], [2.26, 6.67, 16.96], [0.71, 9.65, 16.96], [-2.26, 3.69, 18.51], [5.24, 6.67, 18.51], [0.0, 8.94, 19.22], [2.98, 5.96, 19.22], [2.26, 8.22, 19.94], [0.71, 11.2, 19.94], [-2.26, 5.24, 21.49], [-0.71, 2.26, 21.49], [0.0, 5.96, 22.2], [2.98, 8.94, 22.2], [2.26, 6.67, 22.92], [0.71, 9.65, 22.92], [-2.26, 3.72, 24.45], [-0.69, 0.71, 24.48], [-0.01, 8.92, 25.15], [3.0, 5.98, 25.16], [2.24, 8.26, 25.86], [0.72, 11.18, 25.84], [-2.31, 5.25, 27.49], [-0.87, 2.32, 27.5], [-0.37, 6.08, 28.86], [2.81, 9.04, 28.16], [2.03, 6.8, 28.68], [0.57, 9.72, 28.7], [4.46, 5.15, 41.36], [-1.49, 9.12, 40.61], [3.47, 4.16, 38.9], [-2.49, 8.13, 38.04], [4.46, 5.15, 36.35], [-1.49, 9.12, 35.49], [3.47, 4.15, 33.82], [-2.5, 8.13, 32.98], [2.5, 3.17, 31.29], [-1.59, 9.11, 30.5], [0.49, 1.18, 41.36], [0.49, 11.11, 40.61], [5.46, 6.14, 38.9], [-0.5, 10.11, 38.04], [0.49, 1.18, 36.35], [0.5, 11.11, 35.49], [5.46, 6.14, 33.82], [-0.5, 10.11, 32.94], [4.47, 5.15, 31.29], [0.46, 11.17, 30.59], [2.48, 3.17, 41.36], [-3.48, 7.14, 40.61], [1.49, 2.17, 38.9], [-4.47, 6.14, 38.04], [2.48, 3.17, 36.35], [-3.48, 7.14, 35.49], [1.49, 2.17, 33.83], [-4.47, 6.13, 32.97], [0.49, 1.19, 31.32], [-3.47, 7.06, 30.55], [0.49, 9.12, 41.36], [0.49, 7.14, 40.61], [-0.5, 8.13, 38.9], [-0.5, 6.14, 38.04], [0.49, 9.12, 36.35], [0.5, 7.14, 35.49], [-0.5, 8.13, 33.81], [-0.5, 6.15, 33.0], [-1.48, 7.13, 31.31], [0.45, 7.09, 30.54], [-3.48, 5.15, 41.36], [2.48, 9.12, 40.61], [1.49, 10.12, 38.9], [1.49, 8.13, 38.04], [-3.48, 5.15, 36.35], [2.48, 9.12, 35.49], [1.49, 10.11, 33.8], [1.49, 8.13, 32.91], [0.47, 9.12, 31.2], [2.54, 9.15, 30.44], [-1.49, 7.14, 41.36], [-1.49, 5.15, 40.61], [-2.49, 6.14, 38.9], [-2.49, 4.16, 38.04], [-1.49, 7.14, 36.35], [-1.49, 5.15, 35.49], [-2.49, 6.14, 33.82], [-2.48, 4.15, 32.94], [-3.46, 5.12, 31.29], [-1.44, 5.21, 30.52], [2.48, 7.14, 41.36], [2.48, 5.15, 40.61], [1.49, 6.14, 38.9], [1.49, 4.16, 38.04], [2.48, 7.14, 36.35], [2.48, 5.15, 35.49], [1.49, 6.15, 33.82], [1.5, 4.15, 33.01], [0.49, 5.16, 31.37], [2.45, 5.14, 30.72], [-1.49, 3.17, 41.36], [4.46, 7.14, 40.61], [3.47, 8.13, 38.9], [3.47, 6.14, 38.04], [-1.49, 3.17, 36.35], [4.47, 7.14, 35.49], [3.47, 8.13, 33.8], [3.48, 6.15, 32.95], [2.49, 7.12, 31.23], [4.56, 7.06, 30.46], [0.49, 5.15, 41.36], [0.49, 3.16, 40.61], [-0.5, 4.16, 38.9], [-0.5, 2.17, 38.04], [0.49, 5.15, 36.35], [0.5, 3.16, 35.49], [-0.5, 4.15, 33.82], [-0.51, 2.18, 32.95], [-1.51, 3.16, 31.23], [0.48, 3.19, 30.51]], "largest_force_eV_per_A": 0.043}, "notes_on_the_results": {"warnings": ["The Fermi level has reached r²SCAN's own conduction band, whose carriers hold it back, so the barriers are less sure. The edges are read just behind the relaxed atoms.", "A negative barrier's size isn't reliable, since the edges were corrected after the charge had settled, and the k-mesh misses the band's extremum. It means that there is little or no barrier, and that the other is about the gap."]}, "run_times": ["structure search with the learned potential PET-MAD and D3 (186 atoms): 381 s on 16 vCPUs (AMD EPYC).", "r²SCAN+rVV10 potentials and edges of a bulk crystal in our DFT code (12 atoms): 6 s on 16 vCPUs (AMD EPYC).", "HSE06 band edges of a bulk crystal in our DFT code (12 atoms): 13 s on 16 vCPUs (AMD EPYC).", "r²SCAN+rVV10 relaxation of a slab in our DFT code, 3 runs (90 to 186 atoms): 44 to 1,439 s each on 16 vCPUs (AMD EPYC).", "r²SCAN+rVV10 single point of a slab in our DFT code (186 atoms): 522 s on 60 vCPUs (Intel Xeon).", "r²SCAN+rVV10 single point of a slab in our DFT code, 2 runs (90 to 96 atoms): 88 to 189 s each on 16 vCPUs (AMD EPYC, Intel Xeon)."]}